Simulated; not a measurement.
{"formula": "Ba4CdRu3O12", "space_group": "C2/m", "property": "magnetic ordering temperature, exchange couplings and magnons", "method": {"name": "r²SCAN linear response, with a classical Monte Carlo", "program": "The DFT code and UppASD 6.0.2"}, "notes": ["These values belong to the calculated collinear order, which may well not be the real one, and another order would have others.", "The spins are turned slightly, with all the electrons free to relax, and the energy is mapped on E = −Σ J e·e over pairs of unit vectors, so a positive J favours parallel spins.", "The model leaves out anisotropy, which can hold a collinear order against a small gain.", "The Curie–Weiss temperature is much rougher than an ordering temperature, and can have the wrong sign where couplings compete.", "A coupling's neighbours are the number of such pairs that an atom of its first site has, on average.", "An element's sites are numbered as they come in the structure.", "The remaining notes are on the crystal's structure and ground state.", "r²SCAN can choose the wrong magnetic order, or give one to a crystal that really has none."], "caution": "Some of these results are doubtful; see the notes after them.", "values": {"curie_temperature_K": null, "mean_field_temperature_K": null, "curie_weiss_temperature_K": -158, "model_keeps_the_order": false, "magnon_bandwidth_meV": null, "mean_spins_with_what_they_induce_μB": {"Ru1": 2.12, "Ru2": 2.62}, "chief_couplings": [{"pair": "Ru1–Ru2", "distance_Å": 2.57, "neighbours": 1, "spins": "parallel", "J_meV": 35.6}, {"pair": "Ru1–Ru2", "distance_Å": 2.57, "neighbours": 1, "spins": "opposed", "J_meV": -19.6}, {"pair": "Ru2–Ru2", "distance_Å": 5.14, "neighbours": 1, "spins": "opposed", "J_meV": -49.9}, {"pair": "Ru2–Ru2", "distance_Å": 5.67, "neighbours": 1, "spins": "opposed", "J_meV": -2.9}, {"pair": "Ru2–Ru2", "distance_Å": 5.72, "neighbours": 2, "spins": "opposed", "J_meV": -3.8}, {"pair": "Ru2–Ru2", "distance_Å": 5.88, "neighbours": 2, "spins": "parallel", "J_meV": -1.3}, {"pair": "Ru2–Ru2", "distance_Å": 5.9, "neighbours": 4, "spins": "parallel", "J_meV": -0.7}]}, "structure": {"cell": {"a": 10.226, "b": 5.876, "c": 10.41, "beta": 111.33}, "sites": [["Ba", "4i", 0.1295, 0, 0.3852], ["Ba", "4i", 0.2809, 0, 0.86], ["Cd", "2a", 0, 0, 0], ["Ru", "2d", 0, 0.5, 0.5], ["Ru", "4i", 0.4236, 0, 0.236], ["O", "4i", 0.2359, 0, 0.1111], ["O", "4i", 0.3782, 0, 0.6103], ["O", "8j", 0.0183, 0.2624, 0.8534], ["O", "8j", 0.1169, 0.2695, 0.6324]], "relaxed_in": "r²SCAN", "starting_structure": "a guess, made by putting other elements into another crystal's structure, and relaxing or resizing it with learned potentials"}, "ground_state": {"method": "r²SCAN", "program": "dft", "energy_above_hull_meV_per_atom": 10, "magnetic_order": "ferrimagnetic", "kind_of_order_is_decided_in_this_method": false}, "notes_on_the_results": {"notes": ["In this calculation it is an insulator. The moments on O1 (0.24 μB), O2 (0.15 μB), O3 (0.22 μB) and O4 (0.14 μB) count as induced, and not as spins. Induced moments are by Hirshfeld's partitioning.", "All of one atom's couplings add up to: Ru1 +51.3, Ru2 +84.8 meV. In such a sum each counts as positive where it favours this order. The model fades them out between 7 and 14 Å, and each sum is of the faded ones, though the chief couplings are given whole. Pairs that the crystal's symmetry relates have different couplings in this order, which no Heisenberg model on a rigid lattice would give. One cause may be that the order strains the cell, so that the pairs' lengths differ from those listed by up to 0.04 Å. The couplings are therefore averaged, and then add up to: Ru1 −5.80, Ru2 +56.2 meV. In the model, parallel spins lie 35 meV per spin above this order, with the structure held.", "Cooled in UppASD, the model ends in a spiral or canted state, 1.8 meV per spin below this order. That gain is 9.0% of the cooled state's energy. In that state the Ru1–Ru2 pairs at 2.57 Å that are opposed in this order have a mean cosine of +0.07, and the Ru1–Ru2 pairs at 2.57 Å that are parallel in this order have a mean cosine of +0.07. That is for the averaged couplings. With those that were calculated, a small turn lowers this order's energy.", "In a classical Monte Carlo (UppASD) the cooled state orders at 21 K, against 219 K in mean field. Since that state isn't the collinear order that was calculated, neither of its temperatures is given as a value. Couplings from small turns may not hold so far from the calculated order, so they suggest only that turning some spins would lower it. In a ferrimagnet the Curie–Weiss temperature describes only the susceptibility far above the transition, and says little about the transition itself.", "The response is on a k-mesh of 108 points, with a smearing of 0.05 eV.", "With the same couplings, quantum spins that all had one S would have mean-field and Curie–Weiss temperatures (S + 1)/S times as large as these classical ones. But the model's moments differ in size, and if the real spins do too, no such factor holds.", "The remaining notes are on the crystal's structure and ground state.", "The magnetic order is undecided, since most of the net moment is that of Ru spins, alone or in chains or layers, on which the other spins' couplings largely cancel, and no order was obtained that differs only in that these alternate.", "In its magnetic order, a distortion shifts atoms by up to 0.03 Å, which is averaged out in the structure that is given.", "Without a U, the gap in r²SCAN of a compound with moments on an open d shell can be several times too narrow.", "The ground state leaves out spin–orbit coupling, which is strong on Ru, and can change or remove the moments, and with them the order and any gap."]}, "run_times": {"this_property": ["r²SCAN single point with exchange couplings (20 atoms, 108 k-points, spin-polarised): 3.5 min on 16 vCPUs (Intel Xeon).", "UppASD, classical Heisenberg Monte Carlo temperature scan with the model's ground state (3 spins and 170 couplings per cell, supercells of some thousands of spins): 6.3 min on 2 vCPUs (AMD EPYC).", "Together these used 69 vCPU-minutes."]}}